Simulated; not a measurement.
{"formula": "HfNbGe", "space_group": "Pnma", "property": "orbital make-up of the electronic states", "method": {"name": "r²SCAN, with Löwdin's projections of the states", "program": "our DFT code", "known_error": "In our tests on 61 crystals, our DFT code and VASP agreed within 0.05 eV on a centre and 1 point on a share nine times in ten, but another choice of orbitals often changes a share by 10 to 60% of itself, and typically moves a centre by 0.1 eV, or by 0.3 for an early metal's d and 0.7 for a metal's p."}, "notes": ["Our DFT code projects the states on free atoms' orbitals, made orthogonal by Löwdin's method, and our own script averages over energy, so counts and shares are approximate.", "A shell's centre is the mean energy of the middle 80% of its filled states, over all its element's atoms, and its marks are the means around their 10% and 90% points. Its count includes its share of the bonds, so a formally empty shell has one too.", "Energies are from the Fermi level, and states are counted down to −17 eV. A shell may have gaps between its marks, so its centre is a mean and needn't be a level. Weight in a distant band can pull a mark far out, and the centre too.", "Densities of states are of both spins, and are converged to about 5%, except beside narrow peaks and in dips. Those at the Fermi level are averaged over about 0.1 eV, so beside a steep edge they take in its tail.", "The rest of the states lies in shells that aren't named, such as most elements' outer s, or in no orbital, as between the atoms. Most metals' empty p shells aren't projected on, so their neighbours' counts and shares take in part of that weight.", "These states are calculated without spin–orbit coupling, which would split Hf 5d."], "values": {"filled_shells": {"Hf 5d": {"electrons_per_atom": 3.0, "centre_eV": -1.92, "lower_mark_eV": -6.0, "upper_mark_eV": -0.5}, "Nb 4d": {"electrons_per_atom": 4.3, "centre_eV": -1.81, "lower_mark_eV": -5.0, "upper_mark_eV": -0.5}, "Ge 4s": {"electrons_per_atom": 1.2, "centre_eV": -9.16, "lower_mark_eV": -10.0, "upper_mark_eV": -6.4}, "Ge 4p": {"electrons_per_atom": 3.0, "centre_eV": -3.06, "lower_mark_eV": -4.9, "upper_mark_eV": -1.1}}, "states_at_the_fermi_level_per_eV_per_atom": 0.46, "mean_states_per_eV_per_atom_in_ranges_from_the_fermi_level": {"−1.5 to 0 eV": 1.02, "−0.3 to 0 eV": 0.46, "0 to 0.3 eV": 0.38, "0 to 1.5 eV": 0.35}, "shares_at_the_fermi_level_percent": {"Nb 4d": 47, "Hf 5d": 37, "Ge 4p": 9, "Ge 4s": 1, "the rest": 6}, "states_at_the_fermi_level_per_eV_per_atom_of_its_element": {"Hf 5d": 0.52, "Nb 4d": 0.65, "Ge 4s": 0.009, "Ge 4p": 0.12}}, "structure": {"cell": {"a": 7.025, "b": 3.635, "c": 8.554}, "sites": [["Hf", "4c", 0.0491, 0.25, 0.1641], ["Nb", "4c", 0.1299, 0.25, 0.5579], ["Ge", "4c", 0.2483, 0.25, 0.8576]], "relaxed_in": "r²SCAN", "starting_structure": "a guess, made by putting other elements into another crystal's structure, and relaxing or resizing it with learned potentials"}, "ground_state": {"method": "r²SCAN", "program": "our DFT code", "energy_above_hull_meV_per_atom": 0, "magnetic_order": "none"}, "notes_on_the_results": {"notes": ["Within 1.5 eV of the Fermi level the density of states, per eV and atom and averaged over about 0.1 eV, is highest (1.64) at −1.20 eV. It stays above half of that from −1.58 to −0.48 eV, which reaches beyond those 1.5 eV. Within 1.5 eV of the Fermi level it is lowest (0.19) at +0.55 eV."]}, "run_times": {"this_property": ["Our DFT code, r²SCAN single point with density of states (12 atoms, 200 k-points, 1,440-point k-mesh for the density of states): 39 s on 16 vCPUs (AMD EPYC)."]}}